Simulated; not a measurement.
{"material": "P-4m2 InGaAs₂(100) [zincblende (110)] on Cmcm MgTi₂O₅(001)", "family": "junctions of semiconductors and insulators", "design": {"substrate": "MgTi2O5", "film": "InGaAs2", "fit": 1}, "method": "One abrupt interface between two stoichiometric slabs in vacuum, at 0 K, with the film strained to the substrate. Indices are on the axes of each space group's standard setting. Each crystal was relaxed beforehand in r²SCAN+rVV10 in VASP. The learned potential PET-MAD ranked its faces and endings, and with D3 chose the arrangement, and but for magnetic metals and some other magnets set the film's thinning and inner displacements and each slab's far face, which DFT holds as they are. r²SCAN+rVV10 in our DFT code (PAW, 480 eV, dipole correction) relaxed up to 6 Å on each side of the interface, and the same atoms of each slab alone, for up to three pairs of endings. The values are those of the pair with the highest work of separation less the cost of its two cuts, which is the potential's less what the bare slabs gain in DFT. Band edges are those of the unstrained bulk crystals in HSE06, plus any spin–orbit shift from r²SCAN in VASP, lined up by the atoms' potentials in each slab's middle, and followed to the interface along any field there.", "check_against_measurements": {"summary": "The valence offsets were compared with published measurements on 103 pairs, whatever face was measured, and the conduction offsets on 40, many of them derived from measured gaps. They were 0.91 and 0.93 eV off (root mean square). Half of the valence offsets were within 0.38 eV, but 19 missed by over 1 eV, and the worst by 3.9 eV. Sorted afterwards, those with a face that is said to be made neutral by a partly filled plane, or with a warning of a field, did no better than predicting no change, and those with a gap of over 6 eV were about 1.2 eV off. The work and the dipole are unchecked. About a fifth of the library was added after this comparison: most of its magnets, ordered alloys and semimetals, every crystal of over 24 atoms, and those with Pr, Nd or a noble gas.", "properties": {"valence offset": {"bar": "missed, with a mean error in a change of 0.92 eV, against a bar of 0.35 and 1.76 for predicting no change", "least_change_taken_as_resolved": "0.95 eV"}, "conduction offset": {"bar": "missed, with a mean error in a change of 0.70 eV, against a bar of 0.35 and 1.42 for predicting no change", "least_change_taken_as_resolved": "0.95 eV"}}}, "known_limit": "Our DFT code often warns that a k-mesh, which is shifted off Γ, lacks the crystal's symmetry. For 107 bulk crystals with that warning, the HSE06 gaps were within 0.1 eV of VASP's. Its effect on the slabs is untested.", "warnings": ["Under this face, InGaAs₂'s ordered cell has planes with unlike shares of In and Ga, where a random alloy's are alike. So its bare levels and the values belong to this ordering and ending, and needn't be the alloy's.", "InGaAs₂ is a small ordered cell, which stands for a crystal whose mixed atoms are usually disordered. Its gap and band edges may differ from a random one's by a few tenths of an eV.", "Nothing tests how far the two crystals would react in time, or whether this interface could be grown. Other faces, endings or oxygen contents can give very different values."], "substrate": {"formula": "MgTi2O5", "space_group": "Cmcm", "lattice_lengths_A": [3.732, 9.705, 9.969], "face": "(001)", "cells_in_the_ending": 1, "outer_planes_before_relaxing": "MgO, O at 1.4 Å, TiO at 1.8 Å", "on_the_relaxed_bare_face": "each element's outermost atom lies at a depth of 0.0 Å for O, 0.1 Å for Mg and 1.7 Å for Ti", "hse06_gap_eV": 4.45, "r2scan_rvv10_gap_without_spin_orbit_coupling_eV": 3.23, "spin_orbit_coupling_included": false, "bare_ionisation_energy_eV": 6.24, "bare_electron_affinity_eV": 1.79}, "film": {"formula": "InGaAs2", "space_group": "P-4m2", "lattice_lengths_A": [4.129, 4.129, 5.929], "face": "(100)", "cells_in_the_ending": 1, "outer_planes_before_relaxing": "InAs, GaAs at 2.1 Å", "on_the_relaxed_bare_face": "each element's outermost atom lies at a depth of 0.0 Å for As, 0.6 Å for In and 2.2 Å for Ga", "note": "The lattice lengths are the unstrained crystal's, and the bare levels the strained film's.", "hse06_gap_eV": 0.56, "r2scan_rvv10_gap_without_spin_orbit_coupling_eV": 0.33, "spin_orbit_coupling_included": true, "bare_ionisation_energy_eV": 4.92, "bare_electron_affinity_eV": 4.36}, "fit": "3 cells of InGaAs₂(100) on 4 of MgTi₂O₅(001), with [011] along [100], in 72.4 Å² and 200 atoms; the film is strained by +3.4% and −4.6% in the plane and +0.5% along its normal", "values": {"valence_offset_eV": 2.8, "conduction_offset_eV": -1.09, "work_of_separation_J_per_m2": 0.52, "shortest_distance_across_A": 2.24, "interface_dipole_eV": 1.47, "alignment": "straddling (type I), with the lower conduction edge in InGaAs₂ and the higher valence edge in InGaAs₂"}, "standard_errors": {"work_of_separation_J_per_m2": 0.01, "valence_offset_eV": 0.55, "conduction_offset_eV": 0.55, "interface_dipole_eV": 0.25, "shortest_distance_across_A": 0.17}, "definitions": {"valence_offset_eV": "The film's valence edge less the substrate's.", "conduction_offset_eV": "The film's conduction edge less the substrate's.", "work_of_separation_J_per_m2": "The energy to part the interface into two relaxed slabs, with the film still strained.", "shortest_distance_across_A": "The shortest distance between an atom of the substrate and one of the film.", "interface_dipole_eV": "How far joining raises the film's levels against the substrate's, from where a common vacuum level puts them.", "standard_errors": "Rough allowances for tied endings, a field in a slab, charge in r²SCAN's bands or a semimetal's gap on the k-mesh. They aren't statistical, and leave out the method's own error."}, "search": ["the learned potential PET-MAD, with D3's dispersion, relaxed 64 placings of 4 pairs of endings, and has a work of separation of 0.52 J/m² for this one", "MgTi₂O₅ ends, before relaxing and in one cell of its face, in MgO, O at 1.4 Å, TiO at 1.8 Å", "InGaAs₂ ends, before relaxing and in one cell of its face, in InAs, GaAs at 2.1 Å", "InGaAs₂'s indices are on its ordered cell's axes, and its (100) is the (110) face of its parent zincblende"], "other_endings": ["in the same DFT with MgTi₂O₅ ending in O, TiO at 0.5 Å, TiO at 1.8 Å, O at 2.3 Å and InGaAs₂ ending in GaAs, InAs at 2.1 Å, which ranks 0.02 J/m² behind: valence offset +3.89 eV, conduction offset +0.00 eV, dipole +0.97 eV and work of separation 0.50 J/m², with a bare ionisation energy of 8.08 eV for MgTi₂O₅, a bare ionisation energy of 5.16 eV for InGaAs₂ and Ga–O nearest across (its joined cell's furthest atom, of O, moved 3.41 Å; less sure, for charge in r²SCAN's own bands, a rearranged joined cell and the start of a reaction or of mixing)", "in the same DFT with InGaAs₂ ending in GaAs, InAs at 2.1 Å, which ranks 0.04 J/m² behind: valence offset +2.61 eV, conduction offset −1.28 eV, dipole +1.53 eV and work of separation 0.48 J/m², with a bare ionisation energy of 5.16 eV for InGaAs₂ and Ga–O nearest across (its joined cell's furthest atom, of O, moved 0.77 Å)", "another pair of endings ties with the first, in this ranking or in the potential's alone, so its values could have come first"], "bonding": "shortest distance across 2.24 Å (In–O, the film's atom first); contacts within 1.17 times their covalent radii and 0.7 Å of both atoms' shortest: In–O 2.8 per nm² at 2.24–2.31 Å, As–Mg 4.1 per nm² at 2.58–2.91 Å", "structure": {"cell_A": [[-7.463, 0.0, 0.0], [0.0, -9.705, 0.0], [0.0, 0.0, 57.6]], "symbols": "O Ti O O Ti O Mg O O Ti O O Ti O Mg O O Ti O O Ti O Mg O O Ti O O Ti O Mg O O Ti O O Ti O Mg O O Ti O O Ti O Mg O O Ti O O Ti O Mg O O Ti O O Ti O Mg O O Ti O O Ti O Mg O O Ti O O Ti O Mg O O Ti O O Ti O Mg O O Ti O O Ti O Mg O O Ti O O Ti O Mg O O Ti O O Ti O Mg O O Ti O O Ti O Mg O O Ti O O Ti O Mg O Ga As In As Ga As In As Ga As In As Ga As In As Ga As In As Ga As In As Ga As In As Ga As In As Ga As In As Ga As In As Ga As In As Ga As In As Ga As In As Ga As In As Ga As In As Ga As In As Ga As In As Ga As In As", "substrate_atoms": 128, "positions_from_the_learned_potential_A": [[-3.73, -0.43, 6.81], [-1.87, -3.63, 7.46], [-3.73, -3.08, 7.29], [-1.87, -1.82, 8.55], [-3.73, -1.37, 8.47], [-1.87, -4.43, 9.1], [-1.87, -2.92, 10.46], [-3.73, -2.11, 10.4], [-1.87, -4.4, 11.78], [-3.73, -1.29, 12.25], [-1.87, -1.81, 12.29], [-3.73, -3.04, 13.53], [-1.87, -3.56, 13.58], [-3.73, -0.46, 14.04], [-3.73, -1.91, 15.4], [-1.87, -2.74, 15.4], [-3.73, -0.46, 16.76], [-1.87, -3.56, 17.23], [-3.73, -3.04, 17.27], [-1.87, -1.81, 18.52], [-3.73, -1.29, 18.56], [-1.87, -4.4, 19.03], [-1.87, -2.94, 20.39], [-3.73, -2.13, 20.4], [-1.85, -4.39, 21.72], [-3.74, -1.29, 22.21], [-1.86, -1.8, 22.28], [-3.78, -3.08, 23.51], [-1.84, -3.47, 23.59], [-3.81, -0.48, 24.09], [-3.75, -2.06, 25.25], [-1.83, -2.48, 25.12], [-1.87, -5.28, 6.81], [-0.0, -8.48, 7.46], [-1.87, -7.93, 7.29], [-0.0, -6.67, 8.55], [-1.87, -6.22, 8.47], [-0.0, -9.28, 9.1], [-0.0, -7.78, 10.46], [-1.87, -6.96, 10.4], [-0.0, -9.25, 11.78], [-1.87, -6.15, 12.25], [-0.0, -6.66, 12.29], [-1.87, -7.9, 13.53], [-7.46, -8.41, 13.58], [-1.87, -5.31, 14.04], [-1.87, -6.76, 15.4], [-7.46, -7.59, 15.4], [-1.87, -5.31, 16.76], [-7.46, -8.41, 17.23], [-1.87, -7.9, 17.27], [-0.0, -6.66, 18.52], [-1.87, -6.15, 18.56], [-0.0, -9.25, 19.03], [-0.02, -7.81, 20.4], [-1.87, -6.97, 20.39], [-0.01, -9.25, 21.78], [-1.87, -6.09, 22.19], [-0.0, -6.64, 22.27], [-1.85, -7.94, 23.44], [-0.02, -8.41, 23.58], [-1.87, -5.25, 24.04], [-1.92, -6.8, 25.13], [-0.08, -7.41, 25.41], [-0.0, -0.43, 6.81], [-5.6, -3.63, 7.46], [-7.46, -3.08, 7.29], [-5.6, -1.82, 8.55], [-0.0, -1.37, 8.47], [-5.6, -4.43, 9.1], [-5.6, -2.92, 10.46], [-7.46, -2.11, 10.4], [-5.6, -4.4, 11.78], [-0.0, -1.29, 12.25], [-5.6, -1.81, 12.29], [-0.0, -3.04, 13.53], [-5.6, -3.56, 13.58], [0.0, -0.46, 14.04], [0.0, -1.91, 15.4], [-5.6, -2.74, 15.4], [0.0, -0.46, 16.76], [-5.6, -3.56, 17.23], [-0.0, -3.04, 17.27], [-5.6, -1.81, 18.52], [-0.0, -1.29, 18.56], [-5.6, -4.4, 19.03], [-5.59, -2.96, 20.4], [-7.46, -2.11, 20.41], [-5.61, -4.42, 21.79], [-7.44, -1.29, 22.21], [-5.59, -1.79, 22.24], [-7.39, -3.03, 23.5], [-5.6, -3.64, 23.54], [-7.39, -0.42, 24.08], [-7.42, -1.91, 25.33], [-5.62, -2.79, 25.62], [-5.6, -5.28, 6.81], [-3.73, -8.48, 7.46], [-5.6, -7.93, 7.29], [-3.73, -6.67, 8.55], [-5.6, -6.22, 8.47], [-3.73, -9.28, 9.1], [-3.73, -7.78, 10.46], [-5.6, -6.96, 10.4], [-3.73, -9.25, 11.78], [-5.6, -6.15, 12.25], [-3.73, -6.66, 12.29], [-5.6, -7.9, 13.53], [-3.73, -8.41, 13.58], [-5.6, -5.31, 14.04], [-5.6, -6.76, 15.4], [-3.73, -7.59, 15.4], [-5.6, -5.31, 16.76], [-3.73, -8.41, 17.23], [-5.6, -7.9, 17.27], [-3.73, -6.66, 18.52], [-5.6, -6.15, 18.56], [-3.73, -9.25, 19.03], [-3.72, -7.82, 20.41], [-5.6, -6.99, 20.41], [-3.72, -9.29, 21.75], [-5.6, -6.2, 22.21], [-3.73, -6.66, 22.28], [-5.63, -7.9, 23.49], [-3.73, -8.43, 23.61], [-5.6, -5.33, 24.1], [-5.55, -6.89, 25.29], [-3.68, -7.56, 25.23], [-1.42, -4.24, 50.01], [-6.75, -3.28, 50.79], [-5.49, -3.96, 48.55], [-2.92, -3.3, 48.34], [-1.73, -4.02, 46.3], [-6.81, -3.21, 46.36], [-5.46, -3.97, 44.25], [-2.9, -3.3, 44.25], [-1.74, -4.0, 42.18], [-6.84, -3.18, 42.18], [-5.46, -3.97, 40.1], [-2.9, -3.3, 40.1], [-1.74, -4.0, 38.03], [-6.84, -3.18, 38.03], [-5.46, -3.97, 35.96], [-2.9, -3.3, 35.96], [-1.74, -4.0, 33.88], [-6.84, -3.18, 33.88], [-5.47, -3.95, 31.76], [-2.91, -3.29, 31.84], [-1.81, -4.05, 29.77], [-6.9, -3.2, 29.7], [-5.44, -3.76, 27.57], [-2.84, -3.49, 27.63], [-3.91, -7.48, 50.01], [-1.78, -6.52, 50.79], [-0.51, -7.2, 48.55], [-5.41, -6.54, 48.34], [-4.22, -7.25, 46.3], [-1.84, -6.45, 46.36], [-0.48, -7.2, 44.25], [-5.39, -6.53, 44.25], [-4.23, -7.23, 42.18], [-1.86, -6.42, 42.18], [-0.48, -7.2, 40.1], [-5.39, -6.53, 40.1], [-4.23, -7.23, 38.03], [-1.86, -6.42, 38.03], [-0.48, -7.2, 35.96], [-5.39, -6.53, 35.96], [-4.23, -7.23, 33.88], [-1.86, -6.42, 33.88], [-0.49, -7.15, 31.75], [-5.38, -6.52, 31.84], [-4.22, -7.15, 29.76], [-1.84, -6.48, 29.58], [-0.16, -7.49, 27.71], [-5.37, -6.35, 27.79], [-6.39, -1.01, 50.01], [-4.27, -0.05, 50.79], [-3.0, -0.73, 48.55], [-0.43, -0.07, 48.34], [-6.7, -0.78, 46.3], [-4.32, -9.68, 46.36], [-2.97, -0.73, 44.25], [-0.41, -0.06, 44.25], [-6.72, -0.76, 42.18], [-4.35, -9.65, 42.18], [-2.97, -0.73, 40.1], [-0.41, -0.06, 40.1], [-6.72, -0.76, 38.03], [-4.35, -9.65, 38.03], [-2.97, -0.73, 35.96], [-0.41, -0.06, 35.96], [-6.72, -0.76, 33.88], [-4.35, -9.65, 33.88], [-2.97, -0.71, 31.82], [-0.42, -0.02, 31.86], [-6.76, -0.8, 29.82], [-4.41, -9.59, 29.76], [-2.66, -1.0, 28.23], [-0.26, -0.33, 27.64]], "relaxed_positions_A": [[-3.73, -0.43, 6.81], [-1.87, -3.63, 7.46], [-3.73, -3.08, 7.29], [-1.87, -1.82, 8.55], [-3.73, -1.37, 8.47], [-1.87, -4.43, 9.1], [-1.87, -2.92, 10.46], [-3.73, -2.11, 10.4], [-1.87, -4.4, 11.78], [-3.73, -1.29, 12.25], [-1.87, -1.81, 12.29], [-3.73, -3.04, 13.53], [-1.87, -3.56, 13.58], [-3.73, -0.46, 14.04], [-3.73, -1.91, 15.4], [-1.87, -2.74, 15.4], [-3.73, -0.46, 16.76], [-1.87, -3.56, 17.23], [-3.73, -3.04, 17.27], [-1.87, -1.81, 18.52], [-3.73, -1.29, 18.56], [-1.87, -4.4, 19.03], [-1.86, -2.94, 20.39], [-3.73, -2.12, 20.39], [-1.85, -4.4, 21.72], [-3.74, -1.29, 22.21], [-1.86, -1.8, 22.27], [-3.78, -3.08, 23.49], [-1.84, -3.48, 23.57], [-3.81, -0.48, 24.08], [-3.75, -2.06, 25.24], [-1.83, -2.5, 25.11], [-1.87, -5.28, 6.81], [-0.0, -8.48, 7.46], [-1.87, -7.93, 7.29], [-0.0, -6.67, 8.55], [-1.87, -6.22, 8.47], [-0.0, -9.28, 9.1], [-0.0, -7.78, 10.46], [-1.87, -6.96, 10.4], [0.0, -9.25, 11.78], [-1.87, -6.15, 12.25], [0.0, -6.66, 12.29], [-1.87, -7.9, 13.53], [-7.46, -8.41, 13.58], [-1.87, -5.31, 14.04], [-1.87, -6.76, 15.4], [-7.46, -7.59, 15.4], [-1.87, -5.31, 16.76], [-7.46, -8.41, 17.23], [-1.87, -7.9, 17.27], [0.0, -6.66, 18.52], [-1.87, -6.15, 18.56], [0.0, -9.25, 19.03], [-0.01, -7.8, 20.4], [-1.87, -6.96, 20.38], [-0.01, -9.25, 21.78], [-1.87, -6.1, 22.19], [-0.0, -6.63, 22.26], [-1.85, -7.93, 23.43], [-0.02, -8.4, 23.57], [-1.87, -5.25, 24.04], [-1.93, -6.8, 25.14], [-0.08, -7.42, 25.39], [-0.0, -0.43, 6.81], [-5.6, -3.63, 7.46], [-7.46, -3.08, 7.29], [-5.6, -1.82, 8.55], [-0.0, -1.37, 8.47], [-5.6, -4.43, 9.1], [-5.6, -2.92, 10.46], [-7.46, -2.11, 10.4], [-5.6, -4.4, 11.78], [0.0, -1.29, 12.25], [-5.6, -1.81, 12.29], [0.0, -3.04, 13.53], [-5.6, -3.56, 13.58], [0.0, -0.46, 14.04], [0.0, -1.91, 15.4], [-5.6, -2.74, 15.4], [0.0, -0.46, 16.76], [-5.6, -3.56, 17.23], [0.0, -3.04, 17.27], [-5.6, -1.81, 18.52], [0.0, -1.29, 18.56], [-5.6, -4.4, 19.03], [-5.59, -2.95, 20.4], [-7.46, -2.1, 20.4], [-5.6, -4.42, 21.78], [-7.44, -1.29, 22.21], [-5.59, -1.79, 22.23], [-7.4, -3.03, 23.48], [-5.6, -3.63, 23.55], [-7.39, -0.42, 24.07], [-7.42, -1.92, 25.32], [-5.62, -2.81, 25.57], [-5.6, -5.28, 6.81], [-3.73, -8.48, 7.46], [-5.6, -7.93, 7.29], [-3.73, -6.67, 8.55], [-5.6, -6.22, 8.47], [-3.73, -9.28, 9.1], [-3.73, -7.78, 10.46], [-5.6, -6.96, 10.4], [-3.73, -9.25, 11.78], [-5.6, -6.15, 12.25], [-3.73, -6.66, 12.29], [-5.6, -7.9, 13.53], [-3.73, -8.41, 13.58], [-5.6, -5.31, 14.04], [-5.6, -6.76, 15.4], [-3.73, -7.59, 15.4], [-5.6, -5.31, 16.76], [-3.73, -8.41, 17.23], [-5.6, -7.9, 17.27], [-3.73, -6.66, 18.52], [-5.6, -6.15, 18.56], [-3.73, -9.25, 19.03], [-3.72, -7.81, 20.41], [-5.6, -6.97, 20.4], [-3.71, -9.28, 21.75], [-5.6, -6.18, 22.21], [-3.73, -6.66, 22.27], [-5.62, -7.9, 23.48], [-3.74, -8.43, 23.6], [-5.6, -5.33, 24.09], [-5.55, -6.89, 25.27], [-3.69, -7.57, 25.22], [-1.43, -4.25, 50.01], [-6.76, -3.29, 50.79], [-5.5, -3.97, 48.54], [-2.92, -3.31, 48.34], [-1.74, -4.02, 46.29], [-6.82, -3.22, 46.36], [-5.46, -3.97, 44.25], [-2.91, -3.3, 44.25], [-1.75, -4.0, 42.18], [-6.84, -3.19, 42.18], [-5.46, -3.97, 40.1], [-2.91, -3.3, 40.1], [-1.75, -4.0, 38.03], [-6.84, -3.19, 38.03], [-5.46, -3.97, 35.95], [-2.91, -3.3, 35.95], [-1.75, -4.0, 33.88], [-6.84, -3.19, 33.88], [-5.48, -3.97, 31.77], [-2.92, -3.3, 31.83], [-1.82, -4.03, 29.76], [-6.9, -3.21, 29.7], [-5.43, -3.78, 27.58], [-2.85, -3.47, 27.63], [-3.91, -7.48, 50.01], [-1.79, -6.52, 50.79], [-0.52, -7.2, 48.54], [-5.41, -6.54, 48.34], [-4.22, -7.26, 46.29], [-1.84, -6.45, 46.36], [-0.49, -7.2, 44.25], [-5.39, -6.54, 44.25], [-4.24, -7.24, 42.18], [-1.87, -6.42, 42.18], [-0.49, -7.2, 40.1], [-5.39, -6.54, 40.1], [-4.24, -7.24, 38.03], [-1.87, -6.42, 38.03], [-0.49, -7.2, 35.95], [-5.39, -6.54, 35.95], [-4.24, -7.24, 33.88], [-1.87, -6.42, 33.88], [-0.51, -7.15, 31.74], [-5.39, -6.53, 31.84], [-4.22, -7.14, 29.77], [-1.84, -6.47, 29.55], [-0.15, -7.51, 27.71], [-5.35, -6.37, 27.79], [-6.4, -1.01, 50.01], [-4.27, -0.05, 50.79], [-3.01, -0.73, 48.54], [-0.44, -0.07, 48.34], [-6.71, -0.79, 46.29], [-4.33, -9.69, 46.36], [-2.98, -0.73, 44.25], [-0.42, -0.07, 44.25], [-6.72, -0.77, 42.18], [-4.36, -9.66, 42.18], [-2.98, -0.73, 40.1], [-0.42, -0.07, 40.1], [-6.72, -0.77, 38.03], [-4.36, -9.66, 38.03], [-2.98, -0.73, 35.95], [-0.42, -0.07, 35.95], [-6.72, -0.77, 33.88], [-4.36, -9.66, 33.88], [-2.98, -0.71, 31.81], [-0.43, -0.02, 31.85], [-6.78, -0.81, 29.83], [-4.43, -9.59, 29.75], [-2.68, -0.97, 28.22], [-0.27, -0.35, 27.63]], "largest_force_eV_per_A": 0.014}, "run_times": ["structure search with the learned potential PET-MAD and D3 (200 atoms): 693 s on 16 vCPUs (AMD EPYC).", "r²SCAN+rVV10 potentials and edges of a bulk crystal in our DFT code, 2 runs (4 to 16 atoms): 6 to 15 s each on 16 vCPUs (AMD EPYC, Intel Xeon).", "HSE06 band edges of a bulk crystal in our DFT code, 2 runs (4 to 16 atoms): 7 to 21 s each on 16 vCPUs (AMD EPYC, Intel Xeon).", "r²SCAN+rVV10 relaxation of a slab in our DFT code, 7 runs (72 to 200 atoms): 62 to 599 s each on 16 vCPUs (AMD EPYC).", "r²SCAN+rVV10 single point of a slab in our DFT code, 7 runs (72 to 200 atoms): 75 to 551 s each on 16 vCPUs (AMD EPYC, Intel Xeon)."]}